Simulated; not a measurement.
{"formula": "CuPt4Se8", "space_group": "F-43m", "property": "plasma frequency and Fermi velocity", "method": {"name": "r²SCAN", "program": "The DFT code and BoltzTraP2 26.3.1", "known_error": "In our tests on 28 metals, its plasma frequencies missed the measured ones by 13% in the median and were mostly too high, most of all in the magnets Fe and FeSn, at 1.7 and 2.6 times the measured."}, "notes": ["BoltzTraP2 interpolated the bands from 35 irreducible k-points. The sums over the Fermi surface are at 300 K, without spin–orbit coupling. The plasma frequency is Drude's, unscreened. All electrons are taken to have one mean free path λ, which isn't calculated. Correlations that make electrons heavier are left out."], "values": {"plasma_frequency_eV": 2.65, "rms_fermi_velocity_1e5_m_per_s": 3.85, "resistivity_times_mean_free_path_1e-16_ohm_m2": 27.6}, "structure": {"cell": {"a": 10.453}, "sites": [["Cu", "4a", 0, 0, 0], ["Pt", "16e", 0.3772, 0.3772, 0.3772], ["Se", "16e", 0.1341, 0.1341, 0.1341], ["Se", "16e", 0.6161, 0.6161, 0.6161]], "relaxed_in": "r²SCAN", "starting_structure": "a guess, made by putting other elements into a known structure and scaling its cell"}, "ground_state": {"method": "r²SCAN", "program": "dft", "energy_above_hull_meV_per_atom": 22, "magnetic_order": "none"}, "notes_on_the_results": {"notes": ["On their own k-mesh, these sums have 0.40 states per eV and atom at the Fermi level.", "The remaining notes are on the crystal's structure and ground state.", "The ground state's Fermi level lies about 0.6 eV above a gap of about 0.3 eV, with 1 electron between them for every 13 atoms."]}, "run_times": {"this_property": ["r²SCAN single point with band energies, 2 runs (13 atoms, 6×6×6 k-mesh): 27 s (bands at 20 k-points) and 37 s (bands at 35 k-points) on 4 vCPUs (Intel Xeon).", "r²SCAN single point with band energies (13 atoms, 6×6×6 k-mesh, bands at 320 k-points): 60 s on 16 vCPUs (Intel Xeon).", "BoltzTraP2, band interpolation and Boltzmann transport, 2 runs (13 atoms, 4 bands): 3 s (20 irreducible k-points) and 3 s (35 irreducible k-points) on 4 vCPUs (Intel Xeon).", "Together these used 21 vCPU-minutes."]}}